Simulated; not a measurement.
{"material": "Pnma SnS(100) on Imma MgB₇(001)", "family": "junctions of semiconductors and insulators", "design": {"substrate": "MgB7", "film": "SnS", "fit": 1}, "method": "One abrupt interface between two stoichiometric slabs in vacuum, at 0 K, with the film strained to the substrate. Indices are on the axes of each space group's standard setting. Each crystal was relaxed beforehand in r²SCAN+rVV10 in VASP. The learned potential PET-MAD ranked its faces and endings, and with D3 chose the arrangement, and but for magnetic metals and some other magnets set the film's thinning and inner displacements and each slab's far face, which DFT holds as they are. r²SCAN+rVV10 in our DFT code (PAW, 480 eV, dipole correction) relaxed up to 6 Å on each side of the interface, and the same atoms of each slab alone, for up to three pairs of endings. The values are those of the pair with the highest work of separation less the cost of its two cuts, which is the potential's less what the bare slabs gain in DFT. Band edges are those of the unstrained bulk crystals in HSE06, plus any spin–orbit shift, lined up by the atoms' potentials in each slab's middle, and followed to the interface along any field there. The spin–orbit shifts of SnS are from r²SCAN in VASP.", "check_against_measurements": {"summary": "The valence offsets were compared with published measurements on 103 pairs, whatever face was measured, and the conduction offsets on 40, many of them derived from measured gaps. They were 0.91 and 0.93 eV off (root mean square). Half of the valence offsets were within 0.38 eV, but 19 missed by over 1 eV, and the worst by 3.9 eV. Sorted afterwards, those with a face that is said to be made neutral by a partly filled plane, or with a warning of a field, did no better than predicting no change, and those with a gap of over 6 eV were about 1.2 eV off. The work and the dipole are unchecked. About a fifth of the library was added after this comparison: most of its magnets, ordered alloys and semimetals, every crystal of over 24 atoms, and those with Pr, Nd or a noble gas.", "properties": {"valence offset": {"bar": "missed, with a mean error in a change of 0.92 eV, against a bar of 0.35 and 1.76 for predicting no change", "least_change_taken_as_resolved": "0.95 eV"}, "conduction offset": {"bar": "missed, with a mean error in a change of 0.70 eV, against a bar of 0.35 and 1.42 for predicting no change", "least_change_taken_as_resolved": "0.95 eV"}}}, "known_limit": "Our DFT code often warns that a k-mesh, which is shifted off Γ, lacks the crystal's symmetry. For 107 bulk crystals with that warning, the HSE06 gaps were within 0.1 eV of VASP's. Its effect on the slabs is untested.", "warnings": ["Only those faces of MgB₇ that have small cells were tried, so it may have one of lower energy.", "Nothing tests how far the two crystals would react in time, or whether this interface could be grown. Other faces, endings or oxygen contents can give very different values."], "caution": "Some of these results are doubtful; see the notes after them.", "substrate": {"formula": "MgB7", "space_group": "Imma", "lattice_lengths_A": [5.954, 10.416, 8.092], "face": "(001)", "cells_in_the_ending": 1, "outer_planes_before_relaxing": "Mg, B₆ at 0.7 Å, MgB₂ at 1.0 Å, B₆ at 1.7 Å (the cut goes through a plane of Mg₂, and leaves it partly filled, with Mg)", "on_the_relaxed_bare_face": "each element's outermost atom lies at a depth of 0.0 Å for Mg and 0.8 Å for B", "hse06_gap_eV": 2.15, "r2scan_rvv10_gap_without_spin_orbit_coupling_eV": 1.67, "spin_orbit_coupling_included": false, "bare_ionisation_energy_eV": 5.49, "bare_electron_affinity_eV": 3.34}, "film": {"formula": "SnS", "space_group": "Pnma", "lattice_lengths_A": [11.164, 3.962, 4.426], "face": "(100)", "cells_in_the_ending": 1, "outer_planes_before_relaxing": "Sn, S at 0.3 Å, S at 2.6 Å, Sn at 2.9 Å", "on_the_relaxed_bare_face": "each element's outermost atom lies at a depth of 0.0 Å for Sn and 0.4 Å for S", "note": "The lattice lengths are the unstrained crystal's, and the bare levels the strained film's.", "hse06_gap_eV": 1.13, "r2scan_rvv10_gap_without_spin_orbit_coupling_eV": 1.05, "spin_orbit_coupling_included": true, "bare_ionisation_energy_eV": 4.73, "bare_electron_affinity_eV": 3.6}, "fit": "7 cells of SnS(100) on 2 of MgB₇(001), with [011] along [100], in 124.0 Å² and 368 atoms; the film is strained by +2.2% and −1.1% in the plane and −0.3% along its normal", "values": {"valence_offset_eV": 0.77, "conduction_offset_eV": -0.25, "work_of_separation_J_per_m2": 1.82, "shortest_distance_across_A": 1.91, "interface_dipole_eV": 0.01, "alignment": "straddling (type I), with the lower conduction edge in SnS and the higher valence edge in SnS"}, "standard_errors": {}, "definitions": {"valence_offset_eV": "The film's valence edge less the substrate's.", "conduction_offset_eV": "The film's conduction edge less the substrate's.", "work_of_separation_J_per_m2": "The energy to part the interface into two relaxed slabs, with the film still strained.", "shortest_distance_across_A": "The shortest distance between an atom of the substrate and one of the film.", "interface_dipole_eV": "How far joining raises the film's levels against the substrate's, from where a common vacuum level puts them."}, "search": ["the learned potential PET-MAD, with D3's dispersion, relaxed 32 placings, and has a work of separation of 1.83 J/m² for this one", "MgB₇ ends, before relaxing and in one cell of its face, in Mg, B₆ at 0.7 Å, MgB₂ at 1.0 Å, B₆ at 1.7 Å (the cut goes through a plane of Mg₂, and leaves it partly filled, with Mg)", "SnS ends, before relaxing and in one cell of its face, in Sn, S at 0.3 Å, S at 2.6 Å, Sn at 2.9 Å"], "other_endings": [], "bonding": "shortest distance across 1.91 Å (S–B, the film's atom first); contacts within 1.17 times their covalent radii and 0.7 Å of both atoms' shortest: S–B 4.0 per nm² at 1.91–1.95 Å, Sn–B 6.4 per nm² at 2.34–2.60 Å, S–Mg 5.6 per nm² at 2.39–2.57 Å, Sn–Mg 2.4 per nm² at 2.77–3.02 Å", "structure": {"cell_A": [[5.954, 0.0, 0.0], [0.0, 20.832, 0.0], [0.0, 0.0, 50.4]], "symbols": "Mg B B B B B B Mg B B B B B B B B B B B B B B B B Mg B B B B B B Mg Mg B B B B B B Mg B B B B B B B B B B B B B B B B Mg B B B B B B Mg Mg B B B B B B Mg B B B B B B B B B B B B B B B B Mg B B B B B B Mg Mg B B B B B B Mg B B B B B B B B B B B B B B B B Mg B B B B B B Mg Mg B B B B B B Mg B B B B B B B B B B B B B B B B Mg B B B B B B Mg Mg B B B B B B Mg B B B B B B B B B B B B B B B B Mg B B B B B B Mg Mg B B B B B B Mg B B B B B B B B B B B B B B B B Mg B B B B B B Mg Mg B B B B B B Mg B B B B B B B B B B B B B B B B Mg B B B B B B Mg Sn S S Sn Sn S S Sn Sn S S Sn Sn S S Sn Sn S S Sn Sn S S Sn Sn S S Sn Sn S S Sn Sn S S Sn Sn S S Sn Sn S S Sn Sn S S Sn Sn S S Sn Sn S S Sn Sn S S Sn Sn S S Sn Sn S S Sn Sn S S Sn Sn S S Sn Sn S S Sn Sn S S Sn Sn S S Sn Sn S S Sn Sn S S Sn Sn S S Sn Sn S S Sn Sn S S Sn Sn S S Sn", "substrate_atoms": 256, "positions_from_the_learned_potential_A": [[4.22, 2.6, 6.56], [2.98, 0.79, 7.17], [2.97, 4.41, 7.16], [2.13, 9.78, 7.33], [3.81, 5.86, 7.33], [3.81, 9.76, 7.33], [2.13, 5.84, 7.33], [0.07, 7.79, 7.42], [0.02, 3.44, 7.79], [0.02, 1.77, 7.79], [4.51, 0.82, 8.1], [1.46, 4.35, 8.08], [1.46, 0.85, 8.08], [4.5, 4.39, 8.1], [2.97, 8.66, 8.4], [2.97, 6.96, 8.4], [2.97, 1.75, 8.69], [2.97, 3.46, 8.69], [1.46, 9.61, 8.91], [4.49, 6.02, 8.92], [4.49, 9.6, 8.92], [1.46, 6.01, 8.92], [5.95, 6.73, 9.49], [5.95, 8.89, 9.48], [0.05, 2.6, 9.94], [3.9, 0.68, 9.82], [2.05, 4.53, 9.82], [2.05, 0.68, 9.82], [3.9, 4.53, 9.83], [2.98, 9.58, 9.97], [2.98, 6.04, 9.96], [1.5, 7.81, 10.57], [4.46, 7.81, 10.58], [0.0, 6.07, 11.16], [5.95, 9.55, 11.15], [5.01, 4.54, 11.25], [0.94, 0.66, 11.26], [0.94, 4.55, 11.26], [5.01, 0.66, 11.25], [2.98, 2.6, 11.48], [2.98, 8.94, 11.64], [2.98, 6.68, 11.64], [1.47, 6.02, 12.22], [4.48, 9.6, 12.22], [4.48, 6.02, 12.22], [1.47, 9.6, 12.22], [0.0, 3.48, 12.38], [5.95, 1.73, 12.38], [0.0, 6.94, 12.78], [0.0, 8.68, 12.78], [4.48, 4.39, 12.94], [1.47, 0.81, 12.94], [1.47, 4.39, 12.94], [4.48, 0.81, 12.94], [2.98, 1.48, 13.51], [2.98, 3.73, 13.51], [2.98, 7.81, 13.67], [0.93, 5.87, 13.9], [5.03, 9.75, 13.9], [5.03, 5.87, 13.9], [0.93, 9.75, 13.9], [0.0, 4.35, 14.0], [5.95, 0.86, 14.0], [4.47, 2.6, 14.6], [1.49, 2.6, 14.6], [2.98, 0.86, 15.2], [2.98, 4.35, 15.2], [2.05, 9.75, 15.3], [3.9, 5.87, 15.3], [3.9, 9.75, 15.3], [2.05, 5.87, 15.3], [5.95, 7.81, 15.53], [0.0, 3.73, 15.69], [0.0, 1.48, 15.69], [4.45, 0.81, 16.26], [1.51, 4.39, 16.26], [1.51, 0.81, 16.26], [4.45, 4.39, 16.26], [2.98, 8.68, 16.43], [2.98, 6.94, 16.43], [2.98, 1.73, 16.82], [2.98, 3.48, 16.82], [1.51, 9.6, 16.98], [4.45, 6.02, 16.98], [4.45, 9.6, 16.98], [1.51, 6.02, 16.98], [0.0, 6.68, 17.56], [5.95, 8.94, 17.56], [0.2, 2.61, 17.73], [3.92, 0.66, 17.92], [2.04, 4.54, 17.95], [2.05, 0.67, 17.95], [3.91, 4.55, 17.92], [2.97, 9.55, 18.06], [2.96, 6.07, 18.04], [1.47, 7.81, 18.65], [4.46, 7.81, 18.66], [5.95, 6.04, 19.24], [5.94, 9.57, 19.25], [5.01, 4.53, 19.32], [0.96, 0.68, 19.37], [0.93, 4.51, 19.37], [5.04, 0.67, 19.33], [3.22, 2.58, 19.21], [2.96, 8.91, 19.76], [2.95, 6.67, 19.72], [1.45, 5.96, 20.35], [4.45, 9.6, 20.32], [4.45, 5.99, 20.26], [1.47, 9.61, 20.32], [5.91, 3.45, 20.44], [5.94, 1.75, 20.45], [5.93, 6.91, 20.84], [5.92, 8.67, 20.83], [4.39, 4.35, 20.99], [1.48, 0.87, 21.12], [1.42, 4.32, 21.12], [4.45, 0.87, 21.02], [2.99, 1.77, 21.36], [2.95, 3.45, 21.32], [2.63, 7.62, 21.73], [0.79, 5.75, 22.0], [5.02, 9.74, 21.95], [4.99, 5.81, 21.9], [0.86, 9.75, 21.95], [5.81, 4.25, 22.03], [5.91, 0.92, 22.02], [1.4, 2.6, 22.91], [4.22, 13.02, 6.56], [2.98, 11.21, 7.17], [2.97, 14.83, 7.16], [2.13, 20.2, 7.33], [3.81, 16.27, 7.33], [3.81, 20.18, 7.33], [2.13, 16.26, 7.33], [0.07, 18.2, 7.42], [0.02, 13.85, 7.79], [0.02, 12.19, 7.79], [4.51, 11.24, 8.1], [1.46, 14.77, 8.08], [1.46, 11.27, 8.08], [4.5, 14.8, 8.1], [2.97, 19.08, 8.4], [2.97, 17.38, 8.4], [2.97, 12.16, 8.69], [2.97, 13.87, 8.69], [1.46, 20.03, 8.91], [4.49, 16.44, 8.92], [4.49, 20.01, 8.92], [1.46, 16.42, 8.92], [5.95, 17.14, 9.49], [5.95, 19.31, 9.48], [0.05, 13.02, 9.94], [3.9, 11.09, 9.82], [2.05, 14.94, 9.82], [2.05, 11.1, 9.82], [3.9, 14.95, 9.83], [2.98, 20.0, 9.97], [2.98, 16.46, 9.96], [1.5, 18.23, 10.57], [4.46, 18.23, 10.58], [0.0, 16.49, 11.16], [5.95, 19.97, 11.15], [5.01, 14.96, 11.25], [0.94, 11.08, 11.26], [0.94, 14.96, 11.26], [5.01, 11.08, 11.25], [2.98, 13.02, 11.48], [2.98, 19.36, 11.64], [2.98, 17.1, 11.64], [1.47, 16.44, 12.22], [4.48, 20.02, 12.22], [4.48, 16.44, 12.22], [1.47, 20.02, 12.22], [0.0, 13.89, 12.38], [0.0, 12.15, 12.38], [0.0, 17.36, 12.78], [0.0, 19.1, 12.78], [4.48, 14.81, 12.94], [1.47, 11.23, 12.94], [1.47, 14.81, 12.94], [4.48, 11.23, 12.94], [2.98, 11.89, 13.51], [2.98, 14.15, 13.51], [2.98, 18.23, 13.67], [0.93, 16.29, 13.9], [5.03, 20.17, 13.9], [5.03, 16.29, 13.9], [0.93, 20.17, 13.9], [5.95, 14.76, 14.0], [5.95, 11.28, 14.0], [4.47, 13.02, 14.6], [1.49, 13.02, 14.6], [2.98, 11.28, 15.2], [2.98, 14.76, 15.2], [2.05, 20.17, 15.3], [3.9, 16.29, 15.3], [3.9, 20.17, 15.3], [2.05, 16.29, 15.3], [5.95, 18.23, 15.53], [0.0, 14.15, 15.69], [0.0, 11.89, 15.69], [4.45, 11.23, 16.26], [1.51, 14.81, 16.26], [1.51, 11.23, 16.26], [4.45, 14.81, 16.26], [2.98, 19.1, 16.43], [2.98, 17.36, 16.43], [2.98, 12.15, 16.82], [2.98, 13.89, 16.82], [1.51, 20.02, 16.98], [4.45, 16.44, 16.98], [4.45, 20.02, 16.98], [1.51, 16.44, 16.98], [5.95, 17.1, 17.56], [0.0, 19.36, 17.56], [0.18, 13.02, 17.74], [3.92, 11.07, 17.94], [2.04, 14.96, 17.95], [2.04, 11.08, 17.95], [3.92, 14.97, 17.94], [2.97, 19.98, 18.04], [2.98, 16.49, 18.04], [1.49, 18.23, 18.63], [4.47, 18.23, 18.64], [5.95, 16.47, 19.23], [0.01, 20.0, 19.25], [5.03, 14.95, 19.38], [0.93, 11.09, 19.4], [0.95, 14.95, 19.38], [5.02, 11.09, 19.39], [3.22, 13.0, 19.22], [2.97, 19.37, 19.71], [2.97, 17.12, 19.72], [1.48, 16.45, 20.29], [4.47, 20.05, 20.28], [4.47, 16.43, 20.3], [1.48, 20.05, 20.34], [0.01, 13.89, 20.55], [5.95, 12.16, 20.55], [5.93, 17.38, 20.81], [5.95, 19.13, 20.84], [4.47, 14.79, 21.09], [1.5, 11.26, 21.11], [1.51, 14.82, 21.09], [4.43, 11.25, 21.09], [3.01, 12.19, 21.34], [3.03, 13.88, 21.32], [2.91, 18.33, 21.66], [0.85, 16.31, 21.9], [5.04, 20.25, 21.92], [5.04, 16.29, 21.94], [0.85, 20.25, 22.0], [5.95, 14.8, 22.13], [5.88, 11.25, 22.11], [1.56, 13.09, 22.73], [2.57, 8.82, 43.84], [5.16, 8.46, 43.47], [2.19, 8.48, 41.28], [5.56, 8.83, 40.93], [3.42, 9.58, 38.27], [0.83, 9.95, 37.92], [3.81, 9.95, 35.68], [0.44, 9.58, 35.33], [2.6, 8.86, 32.7], [5.19, 8.5, 32.35], [2.21, 8.5, 30.11], [5.58, 8.86, 29.76], [3.39, 9.17, 27.22], [0.86, 9.7, 26.96], [1.65, 9.0, 23.5], [4.25, 9.03, 24.01], [0.02, 11.8, 43.84], [2.61, 11.44, 43.47], [5.59, 11.45, 41.28], [3.0, 11.8, 40.93], [0.87, 12.55, 38.27], [4.24, 12.92, 37.92], [1.26, 12.92, 35.68], [3.85, 12.55, 35.33], [0.05, 11.84, 32.7], [2.63, 11.47, 32.35], [5.61, 11.47, 30.11], [3.03, 11.84, 29.76], [0.76, 12.13, 27.58], [4.23, 12.68, 27.21], [5.87, 11.79, 23.97], [3.35, 11.82, 25.04], [0.87, 17.75, 43.84], [3.46, 17.39, 43.47], [0.49, 17.4, 41.28], [3.85, 17.76, 40.93], [1.72, 18.51, 38.27], [5.09, 18.87, 37.92], [2.11, 18.88, 35.68], [4.7, 18.51, 35.33], [0.9, 17.79, 32.7], [3.48, 17.42, 32.35], [0.51, 17.43, 30.11], [3.88, 17.79, 29.76], [1.37, 18.58, 27.29], [4.85, 18.88, 26.94], [1.64, 17.1, 23.45], [4.22, 16.95, 24.02], [3.42, 14.77, 43.84], [0.06, 14.42, 43.47], [3.04, 14.43, 41.28], [0.45, 14.78, 40.93], [4.27, 15.53, 38.27], [1.68, 15.9, 37.92], [4.66, 15.9, 35.68], [1.29, 15.53, 35.33], [3.45, 14.81, 32.7], [0.08, 14.45, 32.35], [3.06, 14.45, 30.11], [0.47, 14.81, 29.76], [3.73, 15.56, 26.86], [1.26, 16.08, 26.94], [3.04, 14.29, 24.44], [5.85, 14.38, 24.53], [1.72, 2.87, 43.84], [4.31, 2.51, 43.47], [1.34, 2.52, 41.28], [4.7, 2.88, 40.93], [2.57, 3.63, 38.27], [5.94, 3.99, 37.92], [2.96, 4.0, 35.68], [5.55, 3.63, 35.33], [1.75, 2.91, 32.7], [4.34, 2.54, 32.35], [1.36, 2.55, 30.11], [4.73, 2.91, 29.76], [2.3, 3.43, 27.23], [5.71, 3.78, 26.92], [2.44, 3.84, 24.67], [4.5, 2.6, 23.32], [4.27, 20.72, 43.84], [0.91, 20.37, 43.47], [3.89, 20.38, 41.28], [1.3, 20.73, 40.93], [5.12, 0.65, 38.27], [2.54, 1.02, 37.92], [5.51, 1.02, 35.68], [2.14, 0.65, 35.33], [4.31, 20.77, 32.7], [0.93, 20.4, 32.35], [3.91, 20.4, 30.11], [1.32, 20.76, 29.76], [4.75, 0.52, 27.52], [2.4, 0.91, 26.76], [4.16, 19.6, 23.51], [1.5, 19.66, 24.17], [5.12, 5.84, 43.84], [1.76, 5.49, 43.47], [4.74, 5.5, 41.28], [2.15, 5.85, 40.93], [0.02, 6.6, 38.27], [3.39, 6.97, 37.92], [0.41, 6.97, 35.68], [3.0, 6.6, 35.33], [5.16, 5.89, 32.7], [1.78, 5.52, 32.35], [4.76, 5.52, 30.11], [2.18, 5.88, 29.76], [5.85, 6.28, 27.22], [3.36, 6.7, 26.9], [4.09, 6.48, 23.44], [1.26, 6.1, 24.25]], "relaxed_positions_A": [[4.22, 2.6, 6.56], [2.98, 0.79, 7.17], [2.97, 4.41, 7.16], [2.13, 9.78, 7.33], [3.81, 5.86, 7.33], [3.81, 9.76, 7.33], [2.13, 5.84, 7.33], [0.07, 7.79, 7.42], [0.02, 3.44, 7.79], [0.02, 1.77, 7.79], [4.51, 0.82, 8.1], [1.46, 4.35, 8.08], [1.46, 0.85, 8.08], [4.5, 4.39, 8.1], [2.97, 8.66, 8.4], [2.97, 6.96, 8.4], [2.97, 1.75, 8.69], [2.97, 3.46, 8.69], [1.46, 9.61, 8.91], [4.49, 6.02, 8.92], [4.49, 9.6, 8.92], [1.46, 6.01, 8.92], [5.95, 6.73, 9.49], [5.95, 8.89, 9.48], [0.05, 2.6, 9.94], [3.9, 0.68, 9.82], [2.05, 4.53, 9.82], [2.05, 0.68, 9.82], [3.9, 4.53, 9.83], [2.98, 9.58, 9.97], [2.98, 6.04, 9.96], [1.5, 7.81, 10.57], [4.46, 7.81, 10.58], [0.0, 6.07, 11.16], [5.95, 9.55, 11.15], [5.01, 4.54, 11.25], [0.94, 0.66, 11.26], [0.94, 4.55, 11.26], [5.01, 0.66, 11.25], [2.98, 2.6, 11.48], [2.98, 8.94, 11.64], [2.98, 6.68, 11.64], [1.47, 6.02, 12.22], [4.48, 9.6, 12.22], [4.48, 6.02, 12.22], [1.47, 9.6, 12.22], [0.0, 3.48, 12.38], [5.95, 1.73, 12.38], [0.0, 6.94, 12.78], [0.0, 8.68, 12.78], [4.48, 4.39, 12.94], [1.47, 0.81, 12.94], [1.47, 4.39, 12.94], [4.48, 0.81, 12.94], [2.98, 1.48, 13.51], [2.98, 3.73, 13.51], [2.98, 7.81, 13.67], [0.93, 5.87, 13.9], [5.03, 9.75, 13.9], [5.03, 5.87, 13.9], [0.93, 9.75, 13.9], [0.0, 4.35, 14.0], [5.95, 0.86, 14.0], [4.47, 2.6, 14.6], [1.49, 2.6, 14.6], [2.98, 0.86, 15.2], [2.98, 4.35, 15.2], [2.05, 9.75, 15.3], [3.9, 5.87, 15.3], [3.9, 9.75, 15.3], [2.05, 5.87, 15.3], [5.95, 7.81, 15.53], [0.0, 3.73, 15.69], [0.0, 1.48, 15.69], [4.45, 0.81, 16.26], [1.51, 4.39, 16.26], [1.51, 0.81, 16.26], [4.45, 4.39, 16.26], [2.98, 8.68, 16.43], [2.98, 6.94, 16.43], [2.98, 1.73, 16.82], [2.98, 3.48, 16.82], [1.51, 9.6, 16.98], [4.45, 6.02, 16.98], [4.45, 9.6, 16.98], [1.51, 6.02, 16.98], [0.0, 6.68, 17.56], [5.95, 8.94, 17.56], [0.29, 2.61, 17.71], [3.91, 0.65, 17.92], [2.05, 4.55, 17.95], [2.05, 0.66, 17.95], [3.91, 4.56, 17.92], [2.97, 9.55, 18.05], [2.97, 6.07, 18.04], [1.47, 7.82, 18.68], [4.47, 7.82, 18.69], [5.96, 6.04, 19.24], [5.95, 9.58, 19.26], [5.02, 4.54, 19.31], [0.93, 0.69, 19.39], [0.93, 4.51, 19.37], [5.02, 0.67, 19.33], [3.35, 2.6, 19.22], [2.96, 8.97, 19.73], [2.96, 6.64, 19.72], [1.47, 5.96, 20.34], [4.46, 9.62, 20.32], [4.46, 6.0, 20.27], [1.46, 9.62, 20.33], [5.91, 3.46, 20.43], [5.91, 1.75, 20.45], [5.93, 6.91, 20.85], [5.92, 8.68, 20.84], [4.41, 4.36, 20.98], [1.43, 0.89, 21.15], [1.44, 4.32, 21.11], [4.4, 0.85, 21.0], [2.96, 1.76, 21.33], [2.96, 3.45, 21.3], [2.8, 7.74, 21.69], [0.83, 5.77, 22.0], [5.02, 9.75, 21.97], [5.02, 5.82, 21.91], [0.85, 9.74, 21.96], [5.84, 4.28, 22.03], [5.83, 0.93, 22.05], [1.45, 2.64, 22.92], [4.22, 13.02, 6.56], [2.98, 11.21, 7.17], [2.97, 14.83, 7.16], [2.13, 20.2, 7.33], [3.81, 16.27, 7.33], [3.81, 20.18, 7.33], [2.13, 16.26, 7.33], [0.07, 18.2, 7.42], [0.02, 13.85, 7.79], [0.02, 12.19, 7.79], [4.51, 11.24, 8.1], [1.46, 14.77, 8.08], [1.46, 11.27, 8.08], [4.5, 14.8, 8.1], [2.97, 19.08, 8.4], [2.97, 17.38, 8.4], [2.97, 12.16, 8.69], [2.97, 13.87, 8.69], [1.46, 20.03, 8.91], [4.49, 16.44, 8.92], [4.49, 20.01, 8.92], [1.46, 16.42, 8.92], [5.95, 17.14, 9.49], [5.95, 19.31, 9.48], [0.05, 13.02, 9.94], [3.9, 11.09, 9.82], [2.05, 14.94, 9.82], [2.05, 11.1, 9.82], [3.9, 14.95, 9.83], [2.98, 20.0, 9.97], [2.98, 16.46, 9.96], [1.5, 18.23, 10.57], [4.46, 18.23, 10.58], [0.0, 16.49, 11.16], [5.95, 19.97, 11.15], [5.01, 14.96, 11.25], [0.94, 11.08, 11.26], [0.94, 14.96, 11.26], [5.01, 11.08, 11.25], [2.98, 13.02, 11.48], [2.98, 19.36, 11.64], [2.98, 17.1, 11.64], [1.47, 16.44, 12.22], [4.48, 20.02, 12.22], [4.48, 16.44, 12.22], [1.47, 20.02, 12.22], [0.0, 13.89, 12.38], [0.0, 12.15, 12.38], [0.0, 17.36, 12.78], [0.0, 19.1, 12.78], [4.48, 14.81, 12.94], [1.47, 11.23, 12.94], [1.47, 14.81, 12.94], [4.48, 11.23, 12.94], [2.98, 11.89, 13.51], [2.98, 14.15, 13.51], [2.98, 18.23, 13.67], [0.93, 16.29, 13.9], [5.03, 20.17, 13.9], [5.03, 16.29, 13.9], [0.93, 20.17, 13.9], [5.95, 14.76, 14.0], [5.95, 11.28, 14.0], [4.47, 13.02, 14.6], [1.49, 13.02, 14.6], [2.98, 11.28, 15.2], [2.98, 14.76, 15.2], [2.05, 20.17, 15.3], [3.9, 16.29, 15.3], [3.9, 20.17, 15.3], [2.05, 16.29, 15.3], [5.95, 18.23, 15.53], [0.0, 14.15, 15.69], [0.0, 11.89, 15.69], [4.45, 11.23, 16.26], [1.51, 14.81, 16.26], [1.51, 11.23, 16.26], [4.45, 14.81, 16.26], [2.98, 19.1, 16.43], [2.98, 17.36, 16.43], [2.98, 12.15, 16.82], [2.98, 13.89, 16.82], [1.51, 20.02, 16.98], [4.45, 16.44, 16.98], [4.45, 20.02, 16.98], [1.51, 16.44, 16.98], [5.95, 17.1, 17.56], [0.0, 19.36, 17.56], [0.21, 13.02, 17.75], [3.92, 11.07, 17.94], [2.05, 14.96, 17.95], [2.04, 11.08, 17.96], [3.92, 14.97, 17.94], [2.97, 19.97, 18.05], [2.97, 16.49, 18.04], [1.47, 18.22, 18.68], [4.47, 18.22, 18.69], [5.95, 16.47, 19.25], [-0.0, 20.0, 19.26], [5.04, 14.94, 19.38], [0.93, 11.1, 19.41], [0.94, 14.94, 19.39], [5.03, 11.09, 19.39], [3.25, 12.99, 19.24], [2.96, 19.4, 19.73], [2.97, 17.06, 19.72], [1.46, 16.43, 20.3], [4.46, 20.05, 20.28], [4.46, 16.4, 20.31], [1.46, 20.07, 20.37], [0.0, 13.88, 20.54], [5.94, 12.16, 20.55], [5.92, 17.37, 20.83], [5.92, 19.13, 20.86], [4.47, 14.76, 21.1], [1.49, 11.26, 21.13], [1.51, 14.8, 21.1], [4.43, 11.27, 21.1], [3.0, 12.17, 21.34], [3.02, 13.87, 21.31], [2.98, 18.22, 21.66], [0.84, 16.3, 21.93], [5.0, 20.23, 21.94], [5.02, 16.26, 21.96], [0.81, 20.26, 22.03], [5.96, 14.77, 22.14], [5.89, 11.26, 22.13], [1.62, 13.08, 22.77], [2.73, 8.73, 43.99], [5.33, 8.38, 43.62], [2.36, 8.39, 41.43], [5.72, 8.74, 41.08], [3.58, 9.49, 38.43], [1.0, 9.86, 38.07], [3.98, 9.86, 35.84], [0.61, 9.49, 35.48], [2.77, 8.77, 32.86], [5.35, 8.41, 32.51], [2.37, 8.41, 30.27], [5.74, 8.77, 29.92], [3.46, 9.05, 27.46], [0.96, 9.61, 27.03], [1.66, 8.96, 23.52], [4.33, 9.05, 24.1], [0.18, 11.71, 43.99], [2.77, 11.35, 43.62], [5.76, 11.36, 41.43], [3.17, 11.72, 41.08], [1.03, 12.47, 38.43], [4.4, 12.84, 38.07], [1.43, 12.84, 35.84], [4.01, 12.47, 35.48], [0.22, 11.75, 32.86], [2.8, 11.38, 32.51], [5.78, 11.39, 30.27], [3.19, 11.75, 29.92], [0.86, 12.01, 27.73], [4.34, 12.6, 27.27], [5.88, 11.83, 24.0], [3.38, 11.8, 25.1], [1.03, 17.66, 43.99], [3.63, 17.3, 43.62], [0.65, 17.32, 41.43], [4.02, 17.67, 41.08], [1.88, 18.42, 38.43], [5.25, 18.79, 38.07], [2.28, 18.79, 35.84], [4.86, 18.42, 35.48], [1.07, 17.7, 32.86], [3.65, 17.34, 32.51], [0.67, 17.34, 30.27], [4.04, 17.7, 29.92], [1.47, 18.42, 27.5], [4.96, 18.74, 27.05], [1.6, 17.09, 23.5], [4.15, 16.86, 24.09], [3.58, 14.68, 43.99], [0.22, 14.33, 43.62], [3.21, 14.34, 41.43], [0.62, 14.69, 41.08], [4.43, 15.44, 38.43], [1.85, 15.81, 38.07], [4.83, 15.81, 35.84], [1.46, 15.44, 35.48], [3.62, 14.73, 32.86], [0.25, 14.36, 32.51], [3.22, 14.36, 30.27], [0.64, 14.73, 29.92], [3.86, 15.47, 27.0], [1.38, 15.93, 27.19], [2.8, 14.25, 24.66], [6.0, 14.44, 24.6], [1.88, 2.78, 43.99], [4.48, 2.42, 43.62], [1.5, 2.44, 41.43], [4.87, 2.79, 41.08], [2.73, 3.54, 38.43], [6.1, 3.91, 38.07], [3.13, 3.91, 35.84], [5.71, 3.54, 35.48], [1.92, 2.82, 32.86], [4.5, 2.46, 32.51], [1.52, 2.46, 30.27], [4.89, 2.82, 29.92], [2.49, 3.29, 27.45], [5.97, 3.67, 26.86], [2.8, 3.45, 24.72], [4.57, 2.69, 23.19], [4.43, 20.64, 43.99], [1.07, 20.28, 43.62], [4.06, 20.29, 41.43], [1.47, 20.64, 41.08], [5.29, 0.56, 38.43], [2.7, 0.93, 38.07], [5.68, 0.93, 35.84], [2.31, 0.56, 35.48], [4.47, 20.68, 32.86], [1.1, 20.31, 32.51], [4.08, 20.31, 30.27], [1.49, 20.68, 29.92], [4.9, 0.36, 27.7], [2.52, 0.77, 27.08], [4.13, 19.58, 23.52], [1.5, 19.66, 24.19], [5.28, 5.76, 43.99], [1.92, 5.4, 43.62], [4.91, 5.41, 41.43], [2.32, 5.76, 41.08], [0.18, 6.51, 38.43], [3.55, 6.88, 38.07], [0.58, 6.88, 35.84], [3.16, 6.52, 35.48], [5.32, 5.8, 32.86], [1.95, 5.43, 32.51], [4.93, 5.43, 30.27], [2.34, 5.8, 29.92], [5.98, 6.14, 27.37], [3.48, 6.57, 27.04], [4.14, 6.47, 23.48], [1.51, 6.21, 24.2]], "largest_force_eV_per_A": 0.07}, "notes_on_the_results": {"warnings": ["Alone, the slab of MgB₇ has states deep in its gap, as a face that isn't fully reconstructed does. Its bare levels, the dipole and the work may therefore be far from a real surface's, and so may the line-up where the crystals hardly bond.", "The joined cell has rearranged, moving an atom of S in SnS by 2.9 Å, and another search could end elsewhere.", "The crystals have begun to react or mix, and the values include that. These atoms have lost at least half of their shortest bonds to their own crystal, and are bonded to the other: 1 Sn of SnS (from S to B).", "The comparison with measurements had no search of the whole zone, and took every spin–orbit shift from r²SCAN, so it doesn't test how the edges of SnS are found here."]}, "run_times": ["structure search with the learned potential PET-MAD and D3 (368 atoms): 1,297 s on 16 vCPUs (AMD EPYC).", "r²SCAN+rVV10 potentials and edges of a bulk crystal in our DFT code, 2 runs (8 to 32 atoms): 8 to 11 s each on 16 vCPUs (Intel Xeon).", "HSE06 band edges of a bulk crystal in our DFT code, 2 runs (8 to 32 atoms): 20 to 22 s each on 16 vCPUs (Intel Xeon).", "r²SCAN+rVV10 relaxation of a slab in our DFT code (368 atoms): 2,725 s on 60 vCPUs (Intel Xeon).", "r²SCAN+rVV10 single point of a slab in our DFT code (368 atoms): 462 s on 60 vCPUs (Intel Xeon).", "r²SCAN+rVV10 relaxation of a slab in our DFT code, 2 runs (112 to 256 atoms): 90 to 396 s each on 16 vCPUs (AMD EPYC).", "r²SCAN+rVV10 single point of a slab in our DFT code, 2 runs (112 to 256 atoms): 142 to 173 s each on 16 vCPUs (AMD EPYC).", "HSE06 band edges of MgB₇, at listed points and over the zone, in our DFT code (32 atoms): 12 s on 16 vCPUs (Intel Xeon).", "HSE06 band edges of SnS, at listed points and over the zone, in our DFT code (8 atoms): 13 s on 16 vCPUs (AMD EPYC)."]}